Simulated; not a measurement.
{"material": "Fm-3m Pd(110) on Pnma Tl₂BeF₄(001)", "family": "metals on semiconductors and insulators", "design": {"substrate": "Tl2BeF4", "film": "Pd", "fit": 1}, "method": "One abrupt interface between two stoichiometric slabs in vacuum, at 0 K, with the film strained to the substrate. Indices are on the axes of each space group's standard setting. Each crystal was relaxed beforehand in r²SCAN+rVV10 in VASP. The learned potential PET-MAD ranked its faces and endings, and with D3 chose the arrangement, and but for magnetic metals and some other magnets set the film's thinning and inner displacements and each slab's far face, which DFT holds as they are. r²SCAN+rVV10 in our DFT code (PAW, 480 eV, dipole correction) relaxed up to 6 Å on each side of the interface, and the same atoms of each slab alone, for up to three pairs of endings. The values are those of the pair with the highest work of separation less the cost of its two cuts, which is the potential's less what the bare slabs gain in DFT. Band edges are those of the unstrained bulk crystals in HSE06, plus any spin–orbit shift from r²SCAN in VASP, lined up by the atoms' potentials in each slab's middle, and followed to the interface along any field there.", "check_against_measurements": {"summary": "The barriers were compared with published measurements on 249 pairs, whatever face was measured and with a pair's two barriers related by its measured gap, and were 0.45 eV off for electrons and 0.53 for holes (root mean square), with the largest misses on wide gaps. Their differences between two substrates under one metal beat predicting none, though for electrons only narrowly without the gaps of over 5 eV, but those between two metals on one substrate didn't: they were 0.44 eV off against 0.38, though 70% of those measured at 0.2 eV or more had the right sign. The works were compared with those of 62 pairs, mostly from liquid drops on ceramics or glass and then raised by 28% (the median by which the solid metals' calculated surface energies exceed their liquids' measured surface tensions), and were 0.76 J/m² too high on average, most of all on nitrides, SiC and diamond, and their differences were worse than predicting none (1.04 against 0.54 J/m²). The dipole is unchecked. Where two metals' barriers were calculated to differ by 0.65 eV or more, the measured difference was typically a third of that, so a ranking of metals is the calculation's, and may not hold in real contacts. The 25 electron barriers that were calculated at 0.6 eV or less, with 1.5 eV or more for holes, were 0.5 eV too low on average. About a fifth of the library was added after this comparison: most of its magnets, ordered alloys and semimetals, every crystal of over 24 atoms, and those with Pr, Nd or a noble gas. Eleven electron barriers with those metals, seven of them Cr's, were then 0.77 eV off, or 0.43 without Cr on BN, which was 2.2 eV too low. Three more were stopped unfinished.", "properties": {"electron barrier": {"bar": "missed, with an error in a change of substrate of 0.63 eV, against a bar of 0.40 and 1.31 for predicting no change", "least_change_taken_as_resolved": "0.65 eV"}, "hole barrier": {"bar": "missed, with an error in a change of substrate of 0.80 eV, against a bar of 0.40 and 1.71 for predicting no change", "least_change_taken_as_resolved": "0.8 eV"}}, "failed": {"a barrier's change between two metals on one substrate": "an error of 0.44 eV, against a bar of 0.40 and 0.38 for predicting no change", "work of separation": "an error in a change of 1.04 J/m², against a bar of 0.45 and 0.54 for predicting no change"}}, "known_limit": "Against measurements of liquid metals on crystals with a gap, this method's works of separation did worse than predicting no change. They are those of ideal, clean faces, and can be many times the measured ones, above all on diamond, SiC and nitrides.", "warnings": ["Only those faces of Tl₂BeF₄ that have small cells were tried, so it may have one of lower energy.", "Nothing tests how far the two crystals would react in time, or whether this interface could be grown. Other faces, endings or oxygen contents can give very different values."], "substrate": {"formula": "Tl2BeF4", "space_group": "Pnma", "lattice_lengths_A": [7.598, 5.732, 10.187], "face": "(001)", "cells_in_the_ending": 1, "outer_planes_before_relaxing": "Tl, F₂ at 0.4 Å, TlBeF₂ at 1.1 Å, TlBeF₂ at 2.8 Å", "on_the_relaxed_bare_face": "each element's outermost atom lies at a depth of 0.0 Å for Tl, 0.6 Å for F and 1.3 Å for Be", "hse06_gap_eV": 5.07, "r2scan_rvv10_gap_without_spin_orbit_coupling_eV": 4.61, "spin_orbit_coupling_included": true, "bare_ionisation_energy_eV": 7.03, "bare_electron_affinity_eV": 1.96}, "film": {"formula": "Pd", "space_group": "Fm-3m", "lattice_lengths_A": [3.897, 3.897, 3.897], "face": "(110)", "cells_in_the_ending": 1, "outer_planes_before_relaxing": "Pd, Pd at 1.4 Å, Pd at 2.8 Å", "note": "The lattice lengths are the unstrained crystal's, and the bare levels the strained film's.", "bare_work_function_eV": 4.79}, "fit": "4 cells of Pd(110) on 1 of Tl₂BeF₄(001), with [1-10] along [010], in 43.5 Å² and 92 atoms; the film is strained by +4.0% and −2.5% in the plane and +0.1% along its normal", "values": {"electron_barrier_eV": 2.75, "hole_barrier_eV": 2.32, "work_of_separation_J_per_m2": 1.11, "shortest_distance_across_A": 2.29, "interface_dipole_eV": 0.08}, "standard_errors": {}, "definitions": {"electron_barrier_eV": "The substrate's conduction edge less the Fermi level.", "hole_barrier_eV": "The Fermi level less the substrate's valence edge.", "work_of_separation_J_per_m2": "The energy to part the interface into two relaxed slabs, with the film still strained.", "shortest_distance_across_A": "The shortest distance between an atom of the substrate and one of the film.", "interface_dipole_eV": "How far joining raises the film's levels against the substrate's, from where a common vacuum level puts them."}, "search": ["the learned potential PET-MAD, with D3's dispersion, relaxed 32 placings, and has a work of separation of 1.07 J/m² for this one", "Tl₂BeF₄ ends, before relaxing and in one cell of its face, in Tl, F₂ at 0.4 Å, TlBeF₂ at 1.1 Å, TlBeF₂ at 2.8 Å"], "other_endings": [], "bonding": "shortest distance across 2.29 Å (Pd–F, the film's atom first); contacts within 1.17 times their covalent radii and 0.7 Å of both atoms' shortest: Pd–F 2.3 per nm² at 2.29 Å, Pd–Tl 16.1 per nm² at 2.77–2.97 Å", "structure": {"cell_A": [[5.732, 0.0, 0.0], [0.0, 7.598, 0.0], [0.0, 0.0, 46.08]], "symbols": "Tl F F Tl F Be F F Be F Tl F F Tl Tl F F Tl F Be F F Be F Tl F F Tl Tl F F Tl F Be F F Be F Tl F F Tl Tl F F Tl F Be F F Be F Tl F F Tl Pd Pd Pd Pd Pd Pd Pd Pd Pd Pd Pd Pd Pd Pd Pd Pd Pd Pd Pd Pd Pd Pd Pd Pd Pd Pd Pd Pd Pd Pd Pd Pd Pd Pd Pd Pd", "substrate_atoms": 56, "positions_from_the_learned_potential_A": [[1.44, 7.38, 7.03], [5.6, 5.42, 7.68], [3.01, 5.4, 7.68], [4.3, 2.76, 8.12], [4.29, 7.51, 8.25], [4.3, 5.96, 8.31], [1.43, 2.25, 8.26], [4.3, 5.41, 9.79], [1.43, 1.79, 9.74], [1.43, 0.24, 9.79], [1.43, 5.03, 10.01], [0.16, 2.38, 10.43], [2.7, 2.38, 10.43], [4.3, 0.17, 11.02], [4.3, 3.9, 12.27], [0.16, 6.2, 12.71], [2.7, 6.2, 12.71], [1.43, 1.25, 13.29], [1.43, 4.07, 13.3], [1.43, 5.61, 13.39], [4.3, 1.48, 13.56], [1.43, 6.11, 14.87], [4.3, 1.98, 15.05], [4.3, 3.53, 15.13], [4.3, 6.34, 15.14], [5.57, 1.4, 15.72], [3.03, 1.4, 15.72], [1.43, 3.7, 16.16], [1.43, 7.5, 17.37], [5.57, 5.2, 17.8], [3.03, 5.2, 17.8], [4.3, 2.54, 18.38], [4.3, 7.33, 18.39], [4.3, 5.78, 18.48], [1.43, 2.32, 18.66], [4.3, 5.28, 19.96], [1.43, 1.81, 20.14], [1.43, 0.27, 20.23], [1.43, 5.05, 20.24], [0.16, 2.4, 20.81], [2.7, 2.4, 20.81], [4.31, 0.1, 21.38], [4.25, 4.02, 22.58], [0.52, 5.9, 22.65], [2.88, 6.24, 23.53], [1.42, 1.28, 23.7], [1.61, 4.1, 24.12], [1.47, 5.63, 23.84], [4.27, 1.68, 23.87], [0.92, 6.34, 25.1], [4.31, 2.2, 25.34], [4.55, 3.71, 25.41], [4.16, 6.56, 25.87], [5.48, 1.44, 26.04], [2.96, 1.74, 25.97], [1.26, 4.04, 26.68], [2.75, 2.07, 39.05], [4.19, 0.17, 37.78], [2.75, 2.07, 36.37], [4.18, 0.17, 35.0], [2.75, 2.07, 33.65], [4.18, 0.18, 32.29], [2.75, 2.07, 30.89], [4.17, 0.14, 29.53], [2.76, 2.04, 28.22], [2.75, 5.87, 39.05], [4.19, 3.97, 37.78], [2.75, 5.87, 36.37], [4.18, 3.97, 35.0], [2.75, 5.87, 33.65], [4.18, 3.97, 32.28], [2.75, 5.87, 30.92], [4.19, 3.99, 29.52], [2.74, 5.88, 28.17], [5.62, 2.07, 39.05], [1.32, 0.17, 37.78], [5.62, 2.07, 36.37], [1.32, 0.17, 35.0], [5.62, 2.07, 33.65], [1.32, 0.18, 32.29], [5.61, 2.07, 30.9], [1.32, 0.15, 29.56], [5.62, 2.02, 28.23], [5.62, 5.87, 39.05], [1.32, 3.97, 37.78], [5.62, 5.87, 36.37], [1.32, 3.97, 35.0], [5.62, 5.87, 33.65], [1.32, 3.97, 32.29], [5.61, 5.87, 30.93], [1.31, 3.99, 29.56], [5.61, 5.91, 28.2]], "relaxed_positions_A": [[1.44, 7.38, 7.03], [5.6, 5.42, 7.68], [3.01, 5.4, 7.68], [4.3, 2.76, 8.12], [4.29, 7.51, 8.25], [4.3, 5.96, 8.31], [1.43, 2.25, 8.26], [4.3, 5.41, 9.79], [1.43, 1.79, 9.74], [1.43, 0.24, 9.79], [1.43, 5.03, 10.01], [0.16, 2.38, 10.43], [2.7, 2.38, 10.43], [4.3, 0.17, 11.02], [4.3, 3.9, 12.27], [0.16, 6.2, 12.71], [2.7, 6.2, 12.71], [1.43, 1.25, 13.29], [1.43, 4.07, 13.3], [1.43, 5.61, 13.39], [4.3, 1.48, 13.56], [1.43, 6.11, 14.87], [4.3, 1.98, 15.05], [4.3, 3.53, 15.13], [4.3, 6.34, 15.14], [5.57, 1.4, 15.72], [3.03, 1.4, 15.72], [1.43, 3.7, 16.16], [1.43, 7.5, 17.37], [5.57, 5.2, 17.8], [3.03, 5.2, 17.8], [4.3, 2.54, 18.38], [4.3, 7.33, 18.39], [4.3, 5.78, 18.48], [1.43, 2.32, 18.66], [4.3, 5.28, 19.96], [1.43, 1.81, 20.14], [1.43, 0.27, 20.23], [1.43, 5.05, 20.24], [0.16, 2.4, 20.81], [2.7, 2.4, 20.81], [4.32, 0.12, 21.33], [4.26, 4.02, 22.51], [0.51, 5.94, 22.61], [2.86, 6.28, 23.5], [1.42, 1.26, 23.66], [1.6, 4.13, 24.07], [1.46, 5.66, 23.79], [4.27, 1.65, 23.8], [0.89, 6.37, 25.05], [4.3, 2.19, 25.26], [4.56, 3.7, 25.32], [4.16, 6.59, 25.86], [5.46, 1.42, 25.98], [2.94, 1.76, 25.9], [1.23, 4.04, 26.61], [2.75, 2.06, 39.01], [4.18, 0.17, 37.75], [2.75, 2.07, 36.34], [4.18, 0.17, 34.96], [2.75, 2.06, 33.62], [4.18, 0.17, 32.24], [2.75, 2.06, 30.85], [4.17, 0.14, 29.48], [2.75, 2.04, 28.19], [2.75, 5.86, 39.01], [4.18, 3.97, 37.75], [2.75, 5.87, 36.34], [4.18, 3.97, 34.96], [2.75, 5.86, 33.62], [4.18, 3.96, 32.24], [2.75, 5.86, 30.88], [4.18, 3.97, 29.47], [2.73, 5.86, 28.12], [5.62, 2.06, 39.01], [1.32, 0.17, 37.75], [5.62, 2.07, 36.34], [1.32, 0.17, 34.96], [5.61, 2.06, 33.62], [1.31, 0.17, 32.24], [5.61, 2.06, 30.86], [1.32, 0.14, 29.49], [5.62, 2.02, 28.19], [5.62, 5.86, 39.01], [1.32, 3.97, 37.75], [5.62, 5.87, 36.34], [1.32, 3.97, 34.96], [5.61, 5.86, 33.62], [1.31, 3.96, 32.24], [5.6, 5.86, 30.89], [1.31, 3.98, 29.51], [5.59, 5.89, 28.17]], "largest_force_eV_per_A": 0.055}, "run_times": ["structure search with the learned potential PET-MAD and D3 (92 atoms): 337 s on 16 vCPUs (AMD EPYC).", "r²SCAN+rVV10 potentials and edges of a bulk crystal in our DFT code (28 atoms): 10 s on 16 vCPUs (AMD EPYC).", "HSE06 band edges of a bulk crystal in our DFT code (28 atoms): 10 s on 60 vCPUs (AMD EPYC).", "r²SCAN+rVV10 relaxation of a slab in our DFT code, 3 runs (36 to 92 atoms): 31 to 211 s each on 16 vCPUs (AMD EPYC, Intel Xeon).", "r²SCAN+rVV10 single point of a slab in our DFT code, 3 runs (36 to 92 atoms): 35 to 182 s each on 16 vCPUs (AMD EPYC, Intel Xeon)."]}